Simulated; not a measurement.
{"title": "Ordered monolayers of R–SH (R = undecyl) on bare monoclinic HfO₂(001)", "method": "Plane-wave PAW DFT in VASP 6.6.1, at 0 K with no vibrations. rev-vdW-DF2 relaxed the structures, and r²SCAN+rVV10, optB88-vdW and BEEF-vdW are single points on those. The three vdW-DFs use VASP's recommended PAW datasets at 500 eV, and r²SCAN+rVV10 harder ones at 600 eV. The single points have real-space projectors, a dipole correction and on a metal a finer mesh of k-points than the relaxations. Smearing is Gaussian, of 0.15 eV on a metal and otherwise 0.03, and energies are extrapolated to none. At each density, rigid molecules with extended chains were packed from random starts, the learned potential PET-MAD-S with D3 relaxed and varied the best of those, and DFT relaxed the lowest few. The free molecule is the lowest of up to four conformers, with its chain extended. A second search on the potential began from the lowest arrangements of the heads and their protons that it had found with ethyl tails.", "known_errors": "This kind of calculation missed our marks against measured monolayers, each of which was compared at its measured density, or else at the one with the lowest energy per molecule. For 33 layers the change of work function was off by 0.5 to 0.6 eV (69 to 87%, by the functional), mostly too negative, which is about as poor as guessing one value. Only 8 of those were measured from a clean face, and there rev-vdW-DF2 was off by 0.4 eV (56%). The tilts of 22 were off by 23° (109%), mostly too large. The thicknesses of 13 were off by 18%, and the densities of 18 by 19%, both mostly too small. The energies are unchecked. A second, harder search of 55 random layers found a packing over 0.1 eV lower for 3 of them, by up to 0.3 eV (16%). It moved their changes of work function, which depend strongly on the packing, by about 0.14 eV (12%) on average, and by up to 1.6 eV. Finer k-points moved 16 layers' energies by at most 0.02 eV (0.3% on average). The layer is a perfect crystal with at most three molecules in its cell, on a flat face. So small a cell can space the heads unevenly, which overstates a layer's crowding. A real layer has disordered chains, domains and pinholes, and may rebuild the face, as thiolates do on Cu, Ag and Au by binding adatoms. The search started from the stated form of the head, with acidic protons free to move, so another form may be lower. No barrier to forming the layer, or to its falling apart, was calculated. The energies leave out the entropy that a gas loses on binding, and any solvent, so they don't by themselves say which density forms. ", "face": {"name": "bare monoclinic HfO₂(001)", "made": "The slab was cut from the bulk crystal, with 4 trilayers, of which the lowest is held. Its back is bare and relaxed. It keeps the lattice constants of r²SCAN+rVV10, and was relaxed again in each layer's own cell.", "reference": "In some cells the clean face takes another form, which in rev-vdW-DF2 lowers its energy by 0.26 eV per nm², and changes its work function by +0.32 eV. The energies and changes of work function all count from that form, whose gain per area and vacuum level are from runs in one such cell."}, "molecule": {"formula": "C₁₁H₂₄S", "smiles": "SCCCCCCCCCCC", "R": "undecyl"}, "equation": "R–SH → RS* + H*", "notation": "* marks what is on the face, and a negative energy is downhill from the clean face and the gas. The H* is on one of the face's anions. A tilt is from the face's normal, and the thickness runs from the clean face's highest atom to each molecule's highest, both other than H, and is averaged over the cell's molecules. The change of work function is that of the vacuum level over the face, against that under the slab. It leaves out band bending.", "layers": [{"molecules_per_nm²": 3.79, "area_per_molecule_Å²": 26.4, "molecules_in_the_cell": 1, "k_points": "3×3", "energy_of_the_equation_per_molecule_eV": {"rev-vdW-DF2": -2.31, "r²SCAN+rVV10": -2.58, "optB88-vdW": -2.74, "BEEF-vdW": -1.59}, "energy_per_area_in_rev-vdW-DF2_eV_per_nm²": -8.8, "change_of_work_function_eV": {"rev-vdW-DF2": -1.6, "r²SCAN+rVV10": -1.58, "optB88-vdW": -1.6, "BEEF-vdW": -1.54}, "tilt_of_each_tail_degrees": [49], "thickness_Å": 10.2, "gauche_bonds_within_the_cell's_tails": 0, "each_molecule's_bonds_to_the_face_Å": ["S–Hf 2.59, S–Hf 2.99"], "packings_relaxed_with_the_potential": 175, "DFT's_other_packings_above_it_eV_per_molecule": [0.05, 0.19]}, {"molecules_per_nm²": 2.53, "area_per_molecule_Å²": 39.6, "molecules_in_the_cell": 2, "k_points": "2×3", "energy_of_the_equation_per_molecule_eV": {"rev-vdW-DF2": -2.27, "r²SCAN+rVV10": -2.51, "optB88-vdW": -2.7, "BEEF-vdW": -1.75}, "energy_per_area_in_rev-vdW-DF2_eV_per_nm²": -5.7, "change_of_work_function_eV": {"rev-vdW-DF2": -0.84, "r²SCAN+rVV10": -0.81, "optB88-vdW": -0.84, "BEEF-vdW": -0.78}, "tilt_of_each_tail_degrees": [65, 65], "thickness_Å": 7.7, "gauche_bonds_within_the_cell's_tails": 0, "each_molecule's_bonds_to_the_face_Å": ["S–Hf 2.52", "S–Hf 2.47"], "packings_relaxed_with_the_potential": 414, "DFT's_other_packings_above_it_eV_per_molecule": [0.03, 0.08], "notes_on_the_results": {"doubts": ["One of the face's O has moved by 2.0 Å under the layer, and the values include that change of the face."]}}], "between_the_densities": {"molecules_per_nm²_with_the_lowest_energy_per_molecule": {"rev-vdW-DF2": 3.79, "r²SCAN+rVV10": 3.79, "optB88-vdW": 3.79, "BEEF-vdW": 2.53}, "one_density_is_within_0.05_eV_of_the_lowest_in_every_method": false, "energy_of_each_added_molecule_eV": {"from 2.53 to 3.79 per nm²": {"rev-vdW-DF2": -2.4, "r²SCAN+rVV10": -2.7, "optB88-vdW": -2.8, "BEEF-vdW": -1.3}}, "note": "An added molecule's energy is a small difference between two layers, which magnifies their errors several times."}, "structure_of_one_layer": {"molecules_per_nm²": 3.79, "cell_Å": [[5.089, 0.0, 0.0], [0.0, 5.184, 0.0], [0.0, 0.0, 42.0]], "atoms_Å": ["O 4.04 3.69 1.00 held", "O 1.29 1.03 1.26 held", "Hf 2.81 4.95 1.89 held", "Hf 0.11 2.40 2.10 held", "O 1.55 3.67 2.67 held", "O 3.63 1.30 3.00 held", "O 3.94 3.97 3.57", "O 0.85 1.62 4.02", "Hf 2.48 2.81 4.46", "Hf 4.75 0.22 4.83", "O 1.27 4.22 5.25", "O 3.17 1.30 5.75", "O 3.62 3.83 6.15", "O 0.40 0.91 6.73", "Hf 2.08 4.96 7.08", "Hf 4.30 2.36 7.50", "O 0.90 3.50 7.84", "O 2.77 1.25 8.40", "O 3.22 3.91 8.77", "O -0.03 1.73 9.43", "Hf 1.61 2.89 9.75", "Hf 3.95 0.15 10.04", "O 0.53 4.37 10.43", "O 2.46 1.38 10.95", "S 3.05 4.05 12.10", "C 4.40 2.98 12.71", "C 4.04 2.15 13.94", "C 5.25 1.33 14.39", "C 4.96 0.40 15.57", "C 6.19 -0.36 16.04", "C 5.92 -1.32 17.20", "C 7.17 -2.02 17.72", "C 6.90 -2.98 18.88", "C 8.16 -3.64 19.42", "C 7.89 -4.61 20.58", "C 9.17 -5.24 21.14", "H 4.71 2.30 11.89", "H 5.27 3.62 12.92", "H 3.71 2.82 14.76", "H 3.20 1.47 13.73", "H 6.08 2.01 14.65", "H 5.61 0.71 13.54", "H 4.16 -0.31 15.28", "H 4.55 0.99 16.41", "H 6.63 -0.92 15.19", "H 6.97 0.37 16.35", "H 5.17 -2.07 16.89", "H 5.44 -0.76 18.03", "H 7.65 -2.58 16.89", "H 7.91 -1.26 18.04", "H 6.39 -2.43 19.69", "H 6.18 -3.76 18.55", "H 8.87 -2.86 19.76", "H 8.67 -4.19 18.61", "H 7.36 -4.07 21.39", "H 7.20 -5.40 20.24", "H 8.96 -5.94 21.96", "H 9.71 -5.79 20.35", "H 9.86 -4.46 21.52", "H 2.34 1.31 11.91"]}, "run_times": ["rev-vdW-DF2 relaxation of a molecule in VASP, with the learned potential PET-MAD-S choosing the steps, 2 runs (36 atoms): 299 to 651 s each on 32 vCPUs (AMD EPYC).", "single points of a molecule in VASP, in rev-vdW-DF2, optB88-vdW, BEEF-vdW (36 atoms): 422 s on 32 vCPUs (AMD EPYC).", "single points of a molecule in VASP, in r²SCAN+rVV10 (36 atoms): 440 s on 32 vCPUs (AMD EPYC).", "search over packings with the learned potential PET-MAD-S and D3, 6 runs (33 to 60 atoms): 91 to 331 s each on 16 vCPUs (AMD EPYC, Intel Xeon).", "rev-vdW-DF2 relaxation in VASP, with the learned potential PET-MAD-S choosing the steps, 8 runs (60 to 144 atoms): 337 to 1,946 s each on 32 vCPUs (AMD EPYC, Intel Xeon).", "rev-vdW-DF2 relaxation in VASP, with the learned potential PET-MAD-S choosing the steps, 2 runs (24 atoms): 194 to 262 s each on 16 vCPUs (AMD EPYC, Intel Xeon).", "single points in VASP, in rev-vdW-DF2, optB88-vdW, BEEF-vdW, 3 runs (60 to 144 atoms): 198 to 1,444 s each on 32 vCPUs (AMD EPYC, Intel Xeon).", "single points in VASP, in r²SCAN+rVV10, 4 runs (24 to 144 atoms): 206 to 3,426 s each on 32 vCPUs (AMD EPYC, Intel Xeon).", "single points in VASP, in rev-vdW-DF2, with spin, 2 runs (60 to 144 atoms): 204 to 1,090 s each on 32 vCPUs (AMD EPYC, Intel Xeon).", "single points in VASP, in rev-vdW-DF2, optB88-vdW, BEEF-vdW (24 atoms): 453 s on 16 vCPUs (AMD EPYC).", "search over packings with the learned potential PET-MAD-S and D3, 6 runs (90 to 144 atoms): 448 to 1,468 s each on 32 vCPUs (AMD EPYC, Intel Xeon)."]}